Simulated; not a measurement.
{"formula": "BaAu2Al", "space_group": "Pnma", "property": "Bader charges", "method": {"name": "r²SCAN, with Bader's analysis of the density", "program": "our DFT code", "known_error": "In our tests on over 100 crystals, our DFT code's and VASP's mean charges of an element differed by 0.01 e in the median, and by about 0.3 e at most, in perchlorates, where our DFT code's match a calculation with all the electrons."}, "notes": ["Sites are numbered by element in the order of the structure's list, and are given only where an element's atoms differ by 0.05 e or more.", "A Bader charge is not an oxidation state: in a salt it's usually smaller, and in an alloy it also counts how the atoms share the space.", "Our own script averages the atoms' charges, and gives any maximum of the density on a bond between two like atoms of a non-metal or metalloid to those atoms.", "Electrons between the atoms, as in an electride, count as an atom's unless the density has a maximum there.", "The values leave out spin–orbit coupling."], "structure": {"cell": {"a": 7.766, "b": 4.652, "c": 11.054}, "sites": [["Ba", "4c", 0.1462, 0.25, 0.129], ["Au", "4c", 0.1592, 0.25, 0.7992], ["Au", "4c", 0.1829, 0.25, 0.4266], ["Al", "4c", 0.4714, 0.25, 0.894]], "relaxed_in": "r²SCAN", "starting_structure": "a guess, made by putting other elements into another crystal's structure, and relaxing or resizing it with learned potentials"}, "values": {"mean_charges_e": {"Ba": 1.33, "Au": -1.52, "Al": 1.71}, "charges_of_unlike_sites_e": {"Au1": -1.41, "Au2": -1.63}, "mean_basin_volumes_Å3": {"Ba": 26.5, "Au": 32.2, "Al": 9.0}}, "ground_state": {"method": "r²SCAN", "program": "our DFT code", "energy_above_hull_meV_per_atom": 2, "magnetic_order": "none"}, "run_times": {"this_property": ["Our DFT code, r²SCAN single point with Bader charges (16 atoms, 240 k-points): 26 s on 16 vCPUs (AMD EPYC)."]}}